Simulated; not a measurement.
{"step": "CH3C(CH2)CH3* → CH3C(CH)CH3* + H*", "face": "Cu(111)", "method": "r²SCAN+rVV10 single points in two plane-wave PAW programs, our DFT code and VASP 6.6.1 (at 600 eV, mostly on its GW or hard potentials, with real-space projectors and from a rough start in RPBE), on a saddle and the minima on its two sides, as rev-vdW-DF2 made them from a learned potential's path. They share the slab of 64 atoms, the k-mesh and the smearing. Both values are without spin, so that they can be compared. rev-vdW-DF2 found no moment at the saddle, though r²SCAN may have a lower, magnetic state. The minima needn't be the lowest states of the reactants and products, and a star marks what is adsorbed. This tests the programs, and says nothing of the functional's own error.", "bonded": {"before": "no bond to the slab", "top": "C to 3 Cu; H to 1 Cu", "after": "C to 3 Cu; H to 3 Cu"}, "top_above_the_minimum_before_it_eV": {"our DFT code": 1.384, "VASP": 1.385, "difference": "0.001 eV, 0.1% of their mean size"}, "top_above_the_minimum_after_it_eV": {"our DFT code": 0.807, "VASP": 0.809, "difference": "0.002 eV, 0.2% of their mean size"}, "run_times": ["r²SCAN+rVV10 single point on a slab in our DFT code, with a search for lower electronic states, 3 runs (76 atoms): 263 to 442 s each on 16 vCPUs (AMD EPYC, Intel Xeon)."]}